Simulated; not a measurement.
{"material": "Im-3m Mo(110) on I-42d CuGaS₂(101)", "family": "metals on semiconductors and insulators", "design": {"substrate": "CuGaS2", "film": "Mo", "fit": 1}, "method": "One abrupt interface between two stoichiometric slabs in vacuum, at 0 K, with the film strained to the substrate. Indices are on the axes of each space group's standard setting. Each crystal was relaxed beforehand in r²SCAN+rVV10 in VASP. The learned potential PET-MAD ranked its faces and endings, and with D3 chose the arrangement, and but for magnetic metals and some other magnets set the film's thinning and inner displacements and each slab's far face, which DFT holds as they are. r²SCAN+rVV10 in our DFT code (PAW, 480 eV, dipole correction) relaxed up to 6 Å on each side of the interface, and the same atoms of each slab alone, for up to three pairs of endings. The values are those of the pair with the highest work of separation less the cost of its two cuts, which is the potential's less what the bare slabs gain in DFT. Band edges are those of the unstrained bulk crystals in HSE06, plus any spin–orbit shift from r²SCAN in VASP, lined up by the atoms' potentials in each slab's middle, and followed to the interface along any field there.", "check_against_measurements": {"summary": "The barriers were compared with published measurements on 249 pairs, whatever face was measured and with a pair's two barriers related by its measured gap, and were 0.45 eV off for electrons and 0.53 for holes (root mean square), with the largest misses on wide gaps. Their differences between two substrates under one metal beat predicting none, though for electrons only narrowly without the gaps of over 5 eV, but those between two metals on one substrate didn't: they were 0.44 eV off against 0.38, though 70% of those measured at 0.2 eV or more had the right sign. The works were compared with those of 62 pairs, mostly from liquid drops on ceramics or glass and then raised by 28% (the median by which the solid metals' calculated surface energies exceed their liquids' measured surface tensions), and were 0.76 J/m² too high on average, most of all on nitrides, SiC and diamond, and their differences were worse than predicting none (1.04 against 0.54 J/m²). The dipole is unchecked. Where two metals' barriers were calculated to differ by 0.65 eV or more, the measured difference was typically a third of that, so a ranking of metals is the calculation's, and may not hold in real contacts. The 25 electron barriers that were calculated at 0.6 eV or less, with 1.5 eV or more for holes, were 0.5 eV too low on average. About a fifth of the library was added after this comparison: most of its magnets, ordered alloys and semimetals, every crystal of over 24 atoms, and those with Pr, Nd or a noble gas. Eleven electron barriers with those metals, seven of them Cr's, were then 0.77 eV off, or 0.43 without Cr on BN, which was 2.2 eV too low. Three more were stopped unfinished.", "properties": {"electron barrier": {"bar": "missed, with an error in a change of substrate of 0.63 eV, against a bar of 0.40 and 1.31 for predicting no change", "least_change_taken_as_resolved": "0.65 eV"}, "hole barrier": {"bar": "missed, with an error in a change of substrate of 0.80 eV, against a bar of 0.40 and 1.71 for predicting no change", "least_change_taken_as_resolved": "0.8 eV"}}, "failed": {"a barrier's change between two metals on one substrate": "an error of 0.44 eV, against a bar of 0.40 and 0.38 for predicting no change", "work of separation": "an error in a change of 1.04 J/m², against a bar of 0.45 and 0.54 for predicting no change"}}, "warnings": ["Nothing tests how far the two crystals would react in time, or whether this interface could be grown. Other faces, endings or oxygen contents can give very different values."], "caution": "Some of these results are doubtful; see the notes after them.", "substrate": {"formula": "CuGaS2", "space_group": "I-42d", "lattice_lengths_A": [5.306, 5.306, 10.462], "face": "(101)", "cells_in_the_ending": 1, "outer_planes_before_relaxing": "S, Ga at 0.6 Å, S at 1.2 Å, Ga at 1.8 Å", "on_the_relaxed_bare_face": "each element's outermost atom lies at a depth of 0.0 Å for S, 1.1 Å for Ga and 2.9 Å for Cu", "hse06_gap_eV": 2.18, "r2scan_rvv10_gap_without_spin_orbit_coupling_eV": 1.28, "spin_orbit_coupling_included": true, "bare_ionisation_energy_eV": 6.1, "bare_electron_affinity_eV": 3.92}, "film": {"formula": "Mo", "space_group": "Im-3m", "lattice_lengths_A": [3.149, 3.149, 3.149], "face": "(110)", "cells_in_the_ending": 1, "outer_planes_before_relaxing": "Mo, Mo at 2.2 Å", "note": "The lattice lengths are the unstrained crystal's, and the bare levels the strained film's.", "bare_work_function_eV": 4.74}, "fit": "9 cells of Mo(110) on 2 of CuGaS₂(101), with [1-13] along [010], in 62.2 Å² and 134 atoms; the film is strained by +2.4% and −3.7% in the plane and +0.7% along its normal", "values": {"electron_barrier_eV": 0.78, "hole_barrier_eV": 1.4, "work_of_separation_J_per_m2": 2.3, "shortest_distance_across_A": 2.33, "interface_dipole_eV": 0.04}, "standard_errors": {"work_of_separation_J_per_m2": 0.07, "electron_barrier_eV": 0.06, "hole_barrier_eV": 0.06, "interface_dipole_eV": 0.03, "shortest_distance_across_A": 0.03}, "definitions": {"electron_barrier_eV": "The substrate's conduction edge less the Fermi level.", "hole_barrier_eV": "The Fermi level less the substrate's valence edge.", "work_of_separation_J_per_m2": "The energy to part the interface into two relaxed slabs, with the film still strained.", "shortest_distance_across_A": "The shortest distance between an atom of the substrate and one of the film.", "interface_dipole_eV": "How far joining raises the film's levels against the substrate's, from where a common vacuum level puts them.", "standard_errors": "Rough allowances for tied endings, a field in a slab, charge in r²SCAN's bands or a semimetal's gap on the k-mesh. They aren't statistical, and leave out the method's own error."}, "search": ["the learned potential PET-MAD, with D3's dispersion, relaxed 32 placings of 2 pairs of endings, and has a work of separation of 2.43 J/m² for this one", "CuGaS₂ ends, before relaxing and in one cell of its face, in S, Ga at 0.6 Å, S at 1.2 Å, Ga at 1.8 Å"], "other_endings": ["in the same DFT with CuGaS₂ ending in Cu, S at 0.6 Å, Cu at 1.2 Å, S at 1.8 Å, which ranks 0.14 J/m² behind: electron barrier 0.90 eV, hole barrier 1.28 eV, dipole +0.11 eV and work of separation 2.16 J/m², with a bare ionisation energy of 5.91 eV for CuGaS₂ and Mo–S nearest across (its joined cell's furthest atom, of Cu, moved 1.59 Å; less sure, for a rearranged joined cell and the start of a reaction or of mixing)", "another pair of endings ties with the first, in this ranking or in the potential's alone, so its values could have come first"], "bonding": "shortest distance across 2.33 Å (Mo–S, the film's atom first); contacts within 1.17 times their covalent radii and 0.7 Å of both atoms' shortest: Mo–S 16.1 per nm² at 2.33–2.94 Å, Mo–Ga 11.2 per nm² at 2.49–3.06 Å", "structure": {"cell_A": [[5.306, 0.0, 0.0], [0.0, 11.731, 0.0], [0.0, 0.0, 50.4]], "symbols": "Cu S Cu S Ga S Ga S Cu S Cu S Ga S Ga S Cu S Cu S Ga S Ga S Cu S Cu S Ga S Ga S Cu S Cu S Ga S Ga S Cu S Cu S Ga S Ga S Cu S Cu S Ga S Ga S Cu S Cu S Ga S Ga S Cu S Cu S Ga S Ga S Cu S Cu S Ga S Ga S Mo Mo Mo Mo Mo Mo Mo Mo Mo Mo Mo Mo Mo Mo Mo Mo Mo Mo Mo Mo Mo Mo Mo Mo Mo Mo Mo Mo Mo Mo Mo Mo Mo Mo Mo Mo Mo Mo Mo Mo Mo Mo Mo Mo Mo Mo Mo Mo Mo Mo Mo Mo Mo Mo", "substrate_atoms": 80, "positions_from_the_learned_potential_A": [[2.58, 6.13, 8.07], [3.66, 1.56, 7.52], [5.0, 2.85, 8.72], [4.07, 4.95, 9.02], [2.74, 0.96, 9.47], [1.36, 2.68, 10.18], [2.65, 4.49, 10.77], [3.97, 0.38, 11.35], [0.0, 2.14, 11.93], [3.98, 3.9, 12.53], [0.0, 5.66, 13.12], [1.33, 1.56, 13.71], [2.65, 3.33, 14.3], [1.32, 5.1, 14.89], [0.0, 1.0, 15.49], [3.98, 2.77, 16.08], [0.0, 4.53, 16.67], [1.33, 0.43, 17.26], [2.65, 2.2, 17.85], [1.33, 3.96, 18.44], [2.65, 5.73, 19.03], [3.98, 1.63, 19.63], [0.0, 3.4, 20.22], [3.98, 5.17, 20.81], [2.65, 1.07, 21.4], [1.33, 2.83, 21.99], [2.65, 4.6, 22.58], [3.98, 0.5, 23.17], [0.0, 2.27, 23.77], [3.98, 4.03, 24.36], [0.01, 5.81, 24.93], [1.31, 1.69, 25.55], [2.53, 3.53, 26.04], [1.27, 5.29, 26.77], [0.01, 1.13, 27.35], [3.89, 2.85, 27.74], [5.04, 4.67, 28.36], [1.28, 0.54, 29.16], [2.99, 2.07, 29.74], [1.34, 4.3, 29.97], [5.23, 0.27, 8.07], [1.01, 7.43, 7.52], [2.35, 8.72, 8.72], [1.42, 10.82, 9.02], [0.09, 6.82, 9.47], [4.01, 8.55, 10.18], [5.3, 10.35, 10.77], [1.32, 6.25, 11.35], [2.65, 8.0, 11.93], [1.33, 9.76, 12.53], [2.65, 11.53, 13.12], [3.98, 7.43, 13.71], [0.0, 9.2, 14.3], [3.98, 10.96, 14.89], [2.65, 6.86, 15.49], [1.33, 8.63, 16.08], [2.65, 10.4, 16.67], [3.98, 6.3, 17.26], [0.0, 8.06, 17.85], [3.98, 9.83, 18.44], [0.0, 11.6, 19.03], [1.32, 7.5, 19.63], [2.65, 9.26, 20.22], [1.33, 11.03, 20.81], [0.0, 6.93, 21.4], [3.98, 8.7, 21.99], [0.0, 10.46, 22.58], [1.33, 6.36, 23.17], [2.65, 8.13, 23.77], [1.32, 9.9, 24.36], [2.65, 11.68, 24.92], [3.95, 7.51, 25.6], [5.25, 9.3, 26.08], [4.01, 11.12, 26.67], [2.8, 6.89, 27.54], [1.43, 8.74, 27.76], [2.61, 10.58, 28.37], [4.0, 6.31, 29.64], [1.34, 8.0, 29.9], [4.02, 9.78, 30.0], [0.28, 2.64, 42.88], [4.11, 1.99, 40.72], [0.28, 2.64, 38.49], [4.12, 2.0, 36.27], [0.31, 2.65, 34.06], [4.18, 1.97, 31.94], [0.87, 5.25, 42.88], [4.7, 4.6, 40.72], [0.87, 5.25, 38.49], [4.7, 4.61, 36.25], [0.84, 5.25, 33.95], [4.77, 4.58, 31.68], [3.23, 3.94, 42.88], [1.76, 3.29, 40.72], [3.23, 3.94, 38.49], [1.76, 3.32, 36.26], [3.24, 3.99, 34.0], [1.81, 3.18, 31.97], [1.46, 7.85, 42.88], [5.29, 7.2, 40.72], [1.46, 7.86, 38.49], [5.29, 7.2, 36.23], [1.44, 7.82, 33.98], [5.17, 7.17, 31.79], [3.82, 6.55, 42.88], [2.34, 5.9, 40.72], [3.82, 6.55, 38.49], [2.34, 5.9, 36.25], [3.78, 6.54, 33.97], [2.34, 5.97, 31.52], [2.05, 10.46, 42.88], [0.58, 9.81, 40.72], [2.05, 10.46, 38.49], [0.57, 9.8, 36.25], [2.04, 10.48, 34.02], [0.5, 9.8, 31.8], [4.41, 9.16, 42.88], [2.93, 8.51, 40.72], [4.41, 9.16, 38.49], [2.92, 8.5, 36.25], [4.41, 9.16, 34.01], [2.91, 8.58, 31.83], [2.64, 1.34, 42.88], [1.17, 0.69, 40.72], [2.64, 1.34, 38.49], [1.16, 0.68, 36.28], [2.65, 1.33, 34.1], [1.16, 0.69, 31.71], [5.0, 0.03, 42.88], [3.52, 11.11, 40.72], [5.0, 0.03, 38.49], [3.52, 11.1, 36.27], [5.02, 0.03, 34.04], [3.51, 11.21, 31.88]], "relaxed_positions_A": [[2.58, 6.13, 8.07], [3.66, 1.56, 7.52], [5.0, 2.85, 8.72], [4.07, 4.95, 9.02], [2.74, 0.96, 9.47], [1.36, 2.68, 10.18], [2.65, 4.49, 10.77], [3.97, 0.38, 11.35], [0.0, 2.14, 11.93], [3.98, 3.9, 12.53], [0.0, 5.66, 13.12], [1.33, 1.56, 13.71], [2.65, 3.33, 14.3], [1.32, 5.1, 14.89], [0.0, 1.0, 15.49], [3.98, 2.77, 16.08], [0.0, 4.53, 16.67], [1.33, 0.43, 17.26], [2.65, 2.2, 17.85], [1.33, 3.96, 18.44], [2.65, 5.73, 19.03], [3.98, 1.63, 19.63], [0.0, 3.4, 20.22], [3.98, 5.17, 20.81], [2.65, 1.07, 21.4], [1.33, 2.83, 21.99], [2.65, 4.6, 22.58], [3.98, 0.5, 23.17], [0.0, 2.27, 23.77], [3.98, 4.03, 24.36], [0.02, 5.8, 24.95], [1.31, 1.69, 25.54], [2.54, 3.52, 26.07], [1.28, 5.28, 26.77], [0.01, 1.15, 27.34], [3.9, 2.87, 27.76], [5.04, 4.69, 28.4], [1.3, 0.54, 29.12], [3.06, 1.98, 29.74], [1.32, 4.35, 30.03], [5.23, 0.27, 8.07], [1.01, 7.43, 7.52], [2.35, 8.72, 8.72], [1.42, 10.82, 9.02], [0.09, 6.82, 9.47], [4.01, 8.55, 10.18], [5.3, 10.35, 10.77], [1.32, 6.25, 11.35], [2.65, 8.0, 11.93], [1.33, 9.76, 12.53], [2.65, 11.53, 13.12], [3.98, 7.43, 13.71], [0.0, 9.2, 14.3], [3.98, 10.96, 14.89], [2.65, 6.86, 15.49], [1.33, 8.63, 16.08], [2.65, 10.4, 16.67], [3.98, 6.3, 17.26], [0.0, 8.06, 17.85], [3.98, 9.83, 18.44], [0.0, 11.6, 19.03], [1.32, 7.5, 19.63], [2.65, 9.26, 20.22], [1.33, 11.03, 20.81], [0.0, 6.93, 21.4], [3.98, 8.7, 21.99], [0.0, 10.46, 22.58], [1.33, 6.36, 23.17], [2.65, 8.13, 23.77], [1.32, 9.9, 24.36], [2.66, 11.67, 24.93], [3.96, 7.51, 25.58], [5.25, 9.3, 26.09], [4.01, 11.12, 26.67], [2.81, 6.9, 27.52], [1.41, 8.71, 27.76], [2.6, 10.56, 28.37], [3.97, 6.37, 29.57], [1.28, 8.02, 29.91], [4.02, 9.78, 30.01], [0.28, 2.64, 42.93], [4.11, 1.99, 40.77], [0.28, 2.64, 38.53], [4.11, 2.0, 36.3], [0.3, 2.64, 34.09], [4.2, 1.96, 31.96], [0.87, 5.25, 42.93], [4.7, 4.6, 40.77], [0.87, 5.25, 38.53], [4.7, 4.61, 36.28], [0.84, 5.25, 33.97], [4.77, 4.56, 31.74], [3.23, 3.94, 42.93], [1.76, 3.29, 40.77], [3.23, 3.95, 38.53], [1.75, 3.31, 36.28], [3.22, 3.99, 34.03], [1.84, 3.16, 31.96], [1.46, 7.85, 42.93], [5.29, 7.2, 40.77], [1.46, 7.86, 38.53], [5.29, 7.19, 36.26], [1.43, 7.83, 34.02], [5.16, 7.14, 31.83], [3.82, 6.55, 42.93], [2.34, 5.9, 40.77], [3.82, 6.55, 38.53], [2.34, 5.91, 36.28], [3.77, 6.55, 34.01], [2.41, 5.95, 31.59], [2.05, 10.46, 42.93], [0.58, 9.81, 40.77], [2.05, 10.46, 38.53], [0.57, 9.8, 36.28], [2.04, 10.46, 34.05], [0.47, 9.83, 31.83], [4.41, 9.16, 42.93], [2.93, 8.51, 40.77], [4.41, 9.16, 38.53], [2.92, 8.5, 36.28], [4.4, 9.16, 34.04], [2.87, 8.58, 31.83], [2.64, 1.34, 42.93], [1.17, 0.69, 40.77], [2.64, 1.34, 38.53], [1.16, 0.68, 36.31], [2.65, 1.32, 34.12], [1.16, 0.66, 31.73], [5.0, 0.03, 42.93], [3.52, 11.11, 40.77], [5.0, 0.03, 38.53], [3.52, 11.1, 36.29], [5.01, 0.02, 34.08], [3.47, 11.21, 31.89]], "largest_force_eV_per_A": 0.074}, "notes_on_the_results": {"known_limit": "Against measurements of liquid metals on crystals with a gap, this method's works of separation did worse than predicting no change. They are those of ideal, clean faces, and can be many times the measured ones, above all on diamond, SiC and nitrides. Our DFT code often warns that a k-mesh, which is shifted off Γ, lacks the crystal's symmetry. For 107 bulk crystals with that warning, the HSE06 gaps were within 0.1 eV of VASP's. Its effect on the slabs is untested. ", "warnings": ["The joined cell has rearranged, moving an atom of Ga in CuGaS₂ by 1.3 Å, and another search could end elsewhere.", "The crystals have begun to react or mix, and the values include that. These atoms have lost at least half of their shortest bonds to their own crystal, and are bonded to the other: 1 Ga of CuGaS₂ (from S to Mo) and 1 S of CuGaS₂ (from Ga to Mo)."]}, "run_times": ["structure search with the learned potential PET-MAD and D3 (134 atoms): 190 s on 16 vCPUs (Intel Xeon).", "r²SCAN+rVV10 potentials and edges of a bulk crystal in our DFT code (8 atoms): 7 s on 16 vCPUs (AMD EPYC).", "HSE06 band edges of a bulk crystal in our DFT code (8 atoms): 11 s on 16 vCPUs (AMD EPYC).", "r²SCAN+rVV10 relaxation of a slab in our DFT code, 5 runs (54 to 134 atoms): 46 to 1,104 s each on 16 vCPUs (AMD EPYC, Intel Xeon).", "r²SCAN+rVV10 single point of a slab in our DFT code, 2 runs (134 atoms): 267 to 358 s each on 60 vCPUs (Intel Xeon).", "r²SCAN+rVV10 single point of a slab in our DFT code, 3 runs (54 to 80 atoms): 31 to 126 s each on 16 vCPUs (AMD EPYC, Intel Xeon)."]}